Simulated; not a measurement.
{"series": "Adsorption of MeOH on H-ended Si", "what_changes": "the face", "about": "These values are gathered from the members' own records, and the series may have further members that aren't given here. A pair of members is compared in the methods that have both. The methods disagree on it if two put it in opposite orders, each by more than any stated margin, and it's otherwise too close to tell if one is within that margin. Signs are counted likewise. A percentage is null where the mean size is within the margin. Agreement between methods doesn't show that they're right.", "quantities": [{"quantity": "adsorption energy, in eV", "methods_and_checks": ["Plane-wave PAW DFT, with one adsorbate in a periodic slab's cell. A learned potential proposed the poses, r²SCAN+rVV10 relaxed the best, and the other functionals took its lowest structure, which they relaxed again on metals and left as it was elsewhere, so another form may be lower in them. Each value is for the lowest structure found in which the adsorbate stays whole, counted from the clean slab and the free adsorbate, and is negative for binding. A member that reacted in every start, or in effect in its lowest structure, is missing. Reactions weren't searched for and no barrier was calculated, so a member with no remark on a lower product may be only metastable too. Members can also differ in their cell, as each one's coverage shows, and unlike surfaces in their slab's thickness and in how fully they're ended."], "members": [{"member": "Si(100)-(2×1), with one H on each dimer atom", "note": "0.8 per nm²; no bond to the surface; its class is unchecked against measurements", "r²SCAN+rVV10": -0.29, "rev-vdW-DF2": -0.27, "RPBE-D3": -0.22, "HSE06-D3": -0.28, "ωB97M-V": -0.34}, {"member": "Si(110), with one H on each top Si atom", "note": "0.8 per nm²; no bond to the surface; its class is unchecked against measurements", "r²SCAN+rVV10": -0.23, "rev-vdW-DF2": -0.2, "RPBE-D3": -0.2, "HSE06-D3": -0.21, "ωB97M-V": -0.25}, {"member": "Si(111), with one H on each top Si atom", "note": "0.9 per nm²; no bond to the surface; its class is unchecked against measurements", "r²SCAN+rVV10": -0.19, "rev-vdW-DF2": -0.18, "RPBE-D3": -0.17, "HSE06-D3": -0.2, "ωB97M-V": -0.21}], "agreement": {"margin": 0.05, "all methods": {"on_each_member's_sign": {"agree": 3, "disagree": 0}, "on_each_pair's_order": {"agree": 0, "disagree": 0, "too_close_to_tell": 3}}, "rev-vdW-DF2 against r²SCAN+rVV10": {"on_each_member's_sign": {"agree": 3, "disagree": 0}, "on_each_pair's_order": {"agree": 2, "disagree": 0, "too_close_to_tell": 1}, "mean_difference": 0.02, "mean_absolute_difference_as_percent_of_the_mean_size": 8.5, "mean_absolute_difference_in_changes_between_members_as_percent_of_their_mean_size": 20.0}, "RPBE-D3 against r²SCAN+rVV10": {"on_each_member's_sign": {"agree": 3, "disagree": 0}, "on_each_pair's_order": {"agree": 0, "disagree": 0, "too_close_to_tell": 3}, "mean_difference": 0.04, "mean_absolute_difference_as_percent_of_the_mean_size": 16.9, "mean_absolute_difference_in_changes_between_members_as_percent_of_their_mean_size": 50.0}, "HSE06-D3 against r²SCAN+rVV10": {"on_each_member's_sign": {"agree": 3, "disagree": 0}, "on_each_pair's_order": {"agree": 2, "disagree": 0, "too_close_to_tell": 1}, "mean_difference": 0.00667, "mean_absolute_difference_as_percent_of_the_mean_size": 5.6, "mean_absolute_difference_in_changes_between_members_as_percent_of_their_mean_size": 30.0}, "ωB97M-V against r²SCAN+rVV10": {"on_each_member's_sign": {"agree": 3, "disagree": 0}, "on_each_pair's_order": {"agree": 2, "disagree": 0, "too_close_to_tell": 1}, "mean_difference": -0.03, "mean_absolute_difference_as_percent_of_the_mean_size": 12.7, "mean_absolute_difference_in_changes_between_members_as_percent_of_their_mean_size": 30.0}}}]}